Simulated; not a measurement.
{"material": "Pm-3m CsHgF₃(100) on P-62m NaO(10-10)", "family": "junctions of semiconductors and insulators", "design": {"substrate": "NaO", "film": "CsHgF3", "fit": 1}, "method": "One abrupt interface between two stoichiometric slabs in vacuum, at 0 K, with the film strained to the substrate. Indices are on the axes of each space group's standard setting. Each crystal was relaxed beforehand in r²SCAN+rVV10 in VASP. The learned potential PET-MAD ranked its faces and endings, and with D3 chose the arrangement, and but for magnetic metals and some other magnets set the film's thinning and inner displacements and each slab's far face, which DFT holds as they are. r²SCAN+rVV10 in our DFT code (PAW, 480 eV, dipole correction) relaxed up to 6 Å on each side of the interface, and the same atoms of each slab alone, for up to three pairs of endings. The values are those of the pair with the highest work of separation less the cost of its two cuts, which is the potential's less what the bare slabs gain in DFT. Band edges are those of the unstrained bulk crystals in HSE06, plus any spin–orbit shift from r²SCAN in VASP, lined up by the atoms' potentials in each slab's middle, and followed to the interface along any field there.", "check_against_measurements": {"summary": "The valence offsets were compared with published measurements on 103 pairs, whatever face was measured, and the conduction offsets on 40, many of them derived from measured gaps. They were 0.91 and 0.93 eV off (root mean square). Half of the valence offsets were within 0.38 eV, but 19 missed by over 1 eV, and the worst by 3.9 eV. Sorted afterwards, those with a face that is said to be made neutral by a partly filled plane, or with a warning of a field, did no better than predicting no change, and those with a gap of over 6 eV were about 1.2 eV off. The work and the dipole are unchecked. About a fifth of the library was added after this comparison: most of its magnets, ordered alloys and semimetals, every crystal of over 24 atoms, and those with Pr, Nd or a noble gas.", "properties": {"valence offset": {"bar": "missed, with a mean error in a change of 0.92 eV, against a bar of 0.35 and 1.76 for predicting no change", "least_change_taken_as_resolved": "0.95 eV"}, "conduction offset": {"bar": "missed, with a mean error in a change of 0.70 eV, against a bar of 0.35 and 1.42 for predicting no change", "least_change_taken_as_resolved": "0.95 eV"}}}, "warnings": ["Nothing tests how far the two crystals would react in time, or whether this interface could be grown. Other faces, endings or oxygen contents can give very different values."], "caution": "Some of these results are doubtful; see the notes after them.", "substrate": {"formula": "NaO", "space_group": "P-62m", "lattice_lengths_A": [6.106, 6.106, 4.4], "face": "(10-10)", "cells_in_the_ending": 1, "outer_planes_before_relaxing": "NaO₂, Na at 0.3 Å, Na₂O₂ at 1.9 Å", "on_the_relaxed_bare_face": "each element's outermost atom lies at a depth of 0.0 Å for Na and 0.2 Å for O", "hse06_gap_eV": 3.98, "r2scan_rvv10_gap_without_spin_orbit_coupling_eV": 2.45, "spin_orbit_coupling_included": false, "bare_ionisation_energy_eV": 4.44, "bare_electron_affinity_eV": 0.46}, "film": {"formula": "CsHgF3", "space_group": "Pm-3m", "lattice_lengths_A": [4.573, 4.573, 4.573], "face": "(100)", "cells_in_the_ending": 1, "outer_planes_before_relaxing": "HgF₂, CsF at 2.3 Å", "on_the_relaxed_bare_face": "each element's outermost atom lies at a depth of 0.0 Å for F, 0.1 Å for Hg and 2.4 Å for Cs", "note": "The lattice lengths are the unstrained crystal's, and the bare levels the strained film's.", "hse06_gap_eV": 2.33, "r2scan_rvv10_gap_without_spin_orbit_coupling_eV": 1.19, "spin_orbit_coupling_included": true, "bare_ionisation_energy_eV": 7.03, "bare_electron_affinity_eV": 4.7}, "fit": "4 cells of CsHgF₃(100) on 3 of NaO(10-10), with [010] along [0001], in 80.6 Å² and 244 atoms; the film is strained by +0.1% and −3.8% in the plane and +1.9% along its normal", "values": {"valence_offset_eV": -1.39, "conduction_offset_eV": -3.03, "work_of_separation_J_per_m2": 1.32, "shortest_distance_across_A": 2.16, "interface_dipole_eV": 1.2, "alignment": "staggered (type II), with the lower conduction edge in CsHgF₃ and the higher valence edge in NaO"}, "standard_errors": {"valence_offset_eV": 0.2, "conduction_offset_eV": 0.2, "interface_dipole_eV": 0.2}, "definitions": {"valence_offset_eV": "The film's valence edge less the substrate's.", "conduction_offset_eV": "The film's conduction edge less the substrate's.", "work_of_separation_J_per_m2": "The energy to part the interface into two relaxed slabs, with the film still strained.", "shortest_distance_across_A": "The shortest distance between an atom of the substrate and one of the film.", "interface_dipole_eV": "How far joining raises the film's levels against the substrate's, from where a common vacuum level puts them.", "standard_errors": "Rough allowances for tied endings, a field in a slab, charge in r²SCAN's bands or a semimetal's gap on the k-mesh. They aren't statistical, and leave out the method's own error."}, "search": ["the learned potential PET-MAD, with D3's dispersion, relaxed 32 placings of 2 pairs of endings, and has a work of separation of 1.53 J/m² for this one", "NaO ends, before relaxing and in one cell of its face, in NaO₂, Na at 0.3 Å, Na₂O₂ at 1.9 Å", "CsHgF₃ ends, before relaxing and in one cell of its face, in HgF₂, CsF at 2.3 Å"], "other_endings": ["in the same DFT with CsHgF₃ ending in CsF, HgF₂ at 2.3 Å, which ranks 0.71 J/m² behind: valence offset −1.77 eV, conduction offset −3.42 eV, dipole −0.20 eV and work of separation 0.62 J/m², with a bare ionisation energy of 6.01 eV for CsHgF₃ and F–Na nearest across (its joined cell's furthest atom, of F, moved 2.28 Å; less sure, for a field in a slab, charge in r²SCAN's own bands, a rearranged joined cell and the start of a reaction or of mixing)"], "bonding": "shortest distance across 2.16 Å (F–Na, the film's atom first); contacts within 1.17 times their covalent radii and 0.7 Å of both atoms' shortest: F–Na 17.4 per nm² at 2.16–2.56 Å, Hg–O 3.7 per nm² at 2.18–2.29 Å, Hg–Na 2.5 per nm² at 2.81–2.86 Å", "structure": {"cell_A": [[4.4, 0.0, 0.0], [0.0, 18.317, 0.0], [0.0, 0.0, 56.0]], "symbols": "Na O O Na Na Na O O Na O O Na Na O O Na Na Na O O Na O O Na Na O O Na Na Na O O Na O O Na Na O O Na Na Na O O Na O O Na Na O O Na Na Na O O Na O O Na Na O O Na Na Na O O Na O O Na Na O O Na Na Na O O Na O O Na Na O O Na Na Na O O Na O O Na Na O O Na Na Na O O Na O O Na Na O O Na Na Na O O Na O O Na Na O O Na Na Na O O Na O O Na Na O O Na Na Na O O Na O O Na Cs F Hg F F Cs F Hg F F Cs F Hg F F Cs F Hg F F Cs F Hg F F Cs F Hg F F Cs F Hg F F Cs F Hg F F Cs F Hg F F Cs F Hg F F Cs F Hg F F Cs F Hg F F Cs F Hg F F Cs F Hg F F Cs F Hg F F Cs F Hg F F Cs F Hg F F Cs F Hg F F Cs F Hg F F Cs F Hg F F", "substrate_atoms": 144, "positions_from_the_learned_potential_A": [[2.2, 4.46, 6.6], [3.64, 6.07, 6.82], [0.75, 6.07, 6.8], [4.4, 2.0, 6.85], [4.4, 4.88, 8.53], [2.2, 0.82, 8.45], [2.96, 3.07, 8.37], [1.44, 3.06, 8.37], [4.4, 2.13, 10.04], [3.63, 0.01, 10.26], [0.77, 0.01, 10.25], [2.2, 4.17, 10.4], [2.2, 1.12, 11.82], [3.63, 3.05, 11.99], [0.77, 3.05, 11.99], [0.0, 5.19, 12.17], [0.0, 1.83, 13.75], [2.2, 3.87, 13.75], [2.96, 6.11, 13.75], [1.44, 6.11, 13.75], [0.0, 5.19, 15.34], [3.63, 3.05, 15.52], [0.77, 3.05, 15.52], [2.2, 1.12, 15.69], [2.2, 4.17, 17.11], [3.63, 6.11, 17.28], [0.77, 6.11, 17.28], [0.0, 2.14, 17.45], [0.0, 4.89, 19.04], [2.2, 0.82, 19.04], [2.96, 3.05, 19.04], [1.44, 3.05, 19.04], [0.0, 2.14, 20.63], [3.63, 0.0, 20.8], [0.77, 0.0, 20.8], [2.2, 4.17, 20.98], [2.15, 1.13, 22.46], [3.62, 3.03, 22.61], [0.74, 3.03, 22.58], [0.01, 5.17, 22.79], [4.33, 1.72, 24.46], [2.14, 4.03, 24.45], [2.84, 18.27, 24.28], [1.35, 18.29, 24.41], [0.09, 5.81, 25.95], [0.06, 3.6, 25.6], [0.76, 3.38, 26.88], [2.98, 3.13, 27.22], [2.2, 10.57, 6.6], [3.64, 12.18, 6.82], [0.75, 12.17, 6.8], [4.4, 8.11, 6.85], [4.4, 10.98, 8.53], [2.2, 6.93, 8.45], [2.96, 9.17, 8.37], [1.44, 9.17, 8.37], [4.4, 8.24, 10.04], [3.63, 6.11, 10.26], [0.77, 6.12, 10.25], [2.2, 10.28, 10.4], [2.2, 7.22, 11.82], [3.63, 9.16, 11.99], [0.77, 9.16, 11.99], [0.0, 11.29, 12.17], [0.0, 7.94, 13.75], [2.2, 9.98, 13.75], [2.96, 12.21, 13.75], [1.44, 12.21, 13.75], [0.0, 11.29, 15.34], [3.63, 9.16, 15.52], [0.77, 9.16, 15.52], [2.2, 7.22, 15.69], [2.2, 10.28, 17.11], [3.63, 12.21, 17.28], [0.77, 12.21, 17.28], [0.0, 8.24, 17.45], [0.0, 10.99, 19.04], [2.2, 6.92, 19.04], [2.96, 9.16, 19.04], [1.44, 9.16, 19.04], [0.0, 8.24, 20.63], [3.63, 6.11, 20.8], [0.77, 6.11, 20.8], [2.2, 10.28, 20.98], [2.23, 7.28, 22.36], [3.66, 9.21, 22.52], [0.78, 9.22, 22.53], [0.0, 11.33, 22.77], [0.07, 8.0, 24.28], [2.23, 10.03, 24.4], [3.0, 6.23, 24.25], [1.5, 6.23, 24.22], [4.39, 11.45, 25.96], [3.76, 9.29, 25.89], [0.81, 9.39, 26.19], [2.79, 7.73, 27.28], [2.2, 16.67, 6.6], [3.64, 18.28, 6.82], [0.75, 18.28, 6.8], [4.4, 14.22, 6.85], [4.4, 17.09, 8.53], [2.2, 13.03, 8.45], [2.96, 15.28, 8.37], [1.44, 15.27, 8.37], [4.4, 14.34, 10.04], [3.63, 12.22, 10.26], [0.77, 12.22, 10.25], [2.2, 16.38, 10.4], [2.2, 13.33, 11.82], [3.63, 15.26, 11.99], [0.77, 15.26, 11.99], [0.0, 17.4, 12.17], [0.0, 14.04, 13.75], [2.2, 16.08, 13.75], [2.96, 18.32, 13.75], [1.44, 18.32, 13.75], [0.0, 17.4, 15.34], [3.63, 15.26, 15.52], [0.77, 15.26, 15.52], [2.2, 13.33, 15.69], [2.2, 16.38, 17.11], [3.63, 18.32, 17.28], [0.77, 18.32, 17.28], [0.0, 14.35, 17.45], [0.0, 17.1, 19.04], [2.2, 13.03, 19.04], [2.96, 15.26, 19.04], [1.44, 15.26, 19.04], [0.0, 14.35, 20.63], [3.63, 12.21, 20.8], [0.77, 12.21, 20.8], [2.2, 16.38, 20.98], [2.21, 13.36, 22.41], [3.64, 15.25, 22.52], [0.76, 15.27, 22.55], [4.35, 17.39, 22.8], [4.39, 14.04, 24.28], [2.07, 16.13, 24.46], [2.96, 12.27, 24.39], [1.45, 12.27, 24.33], [4.05, 17.46, 26.27], [3.56, 15.28, 25.89], [0.59, 15.12, 26.23], [2.33, 13.41, 26.46], [3.34, 16.78, 49.22], [1.14, 14.49, 49.4], [1.15, 14.49, 47.11], [3.35, 14.46, 47.05], [1.14, 16.78, 47.08], [3.35, 16.77, 44.74], [1.15, 14.49, 44.77], [1.15, 14.49, 42.45], [3.35, 14.49, 42.45], [1.15, 16.78, 42.45], [3.35, 16.78, 40.12], [1.15, 14.49, 40.12], [1.15, 14.49, 37.78], [3.35, 14.49, 37.78], [1.15, 16.78, 37.78], [3.35, 16.78, 35.45], [1.15, 14.49, 35.45], [1.15, 14.49, 33.12], [3.35, 14.49, 33.12], [1.15, 16.78, 33.12], [3.19, 16.82, 30.82], [0.9, 14.63, 30.6], [0.73, 14.79, 28.4], [2.94, 14.1, 28.55], [0.73, 17.24, 28.31], [3.34, 12.2, 49.22], [1.14, 9.91, 49.4], [1.15, 9.91, 47.11], [3.35, 9.88, 47.05], [1.14, 12.2, 47.08], [3.35, 12.19, 44.74], [1.15, 9.91, 44.77], [1.15, 9.91, 42.45], [3.35, 9.91, 42.45], [1.15, 12.2, 42.45], [3.35, 12.2, 40.12], [1.15, 9.91, 40.12], [1.15, 9.91, 37.78], [3.35, 9.91, 37.78], [1.15, 12.2, 37.78], [3.35, 12.2, 35.45], [1.15, 9.91, 35.45], [1.15, 9.91, 33.12], [3.35, 9.91, 33.12], [1.15, 12.2, 33.12], [3.22, 12.19, 30.73], [1.0, 9.97, 30.62], [0.94, 9.85, 28.35], [3.13, 9.4, 28.79], [0.9, 12.21, 27.76], [3.34, 7.62, 49.22], [1.14, 5.33, 49.4], [1.15, 5.33, 47.11], [3.35, 5.3, 47.05], [1.14, 7.62, 47.08], [3.35, 7.61, 44.74], [1.15, 5.33, 44.77], [1.15, 5.33, 42.45], [3.35, 5.33, 42.45], [1.15, 7.62, 42.45], [3.35, 7.62, 40.12], [1.15, 5.33, 40.12], [1.15, 5.33, 37.78], [3.35, 5.33, 37.78], [1.15, 7.62, 37.78], [3.35, 7.62, 35.45], [1.15, 5.33, 35.45], [1.15, 5.33, 33.12], [3.35, 5.33, 33.12], [1.15, 7.62, 33.12], [3.33, 7.63, 30.98], [1.05, 5.44, 30.68], [0.78, 4.95, 28.54], [2.94, 5.41, 27.55], [0.64, 7.15, 27.88], [3.34, 3.04, 49.22], [1.14, 0.75, 49.4], [1.15, 0.75, 47.11], [3.35, 0.72, 47.05], [1.14, 3.04, 47.08], [3.35, 3.04, 44.74], [1.15, 0.75, 44.77], [1.15, 0.75, 42.45], [3.35, 0.75, 42.45], [1.15, 3.04, 42.45], [3.35, 3.04, 40.12], [1.15, 0.75, 40.12], [1.15, 0.75, 37.78], [3.35, 0.75, 37.78], [1.15, 3.04, 37.78], [3.35, 3.04, 35.45], [1.15, 0.75, 35.45], [1.15, 0.75, 33.12], [3.35, 0.75, 33.12], [1.15, 3.04, 33.12], [3.51, 3.0, 31.21], [1.03, 0.7, 30.74], [1.0, 1.06, 28.37], [3.25, 0.94, 27.38], [1.86, 2.91, 29.13]], "relaxed_positions_A": [[2.2, 4.46, 6.6], [3.64, 6.07, 6.82], [0.75, 6.07, 6.8], [4.4, 2.0, 6.85], [4.4, 4.88, 8.53], [2.2, 0.82, 8.45], [2.96, 3.07, 8.37], [1.44, 3.06, 8.37], [4.4, 2.13, 10.04], [3.63, 0.01, 10.26], [0.77, 0.01, 10.25], [2.2, 4.17, 10.4], [2.2, 1.12, 11.82], [3.63, 3.05, 11.99], [0.77, 3.05, 11.99], [0.0, 5.19, 12.17], [0.0, 1.83, 13.75], [2.2, 3.87, 13.75], [2.96, 6.11, 13.75], [1.44, 6.11, 13.75], [0.0, 5.19, 15.34], [3.63, 3.05, 15.52], [0.77, 3.05, 15.52], [2.2, 1.12, 15.69], [2.2, 4.17, 17.11], [3.63, 6.11, 17.28], [0.77, 6.11, 17.28], [0.0, 2.14, 17.45], [0.0, 4.89, 19.04], [2.2, 0.82, 19.04], [2.96, 3.05, 19.04], [1.44, 3.05, 19.04], [0.0, 2.14, 20.63], [3.63, 0.0, 20.8], [0.77, 0.0, 20.8], [2.2, 4.17, 20.98], [2.17, 1.13, 22.42], [3.62, 3.03, 22.62], [0.75, 3.02, 22.59], [0.02, 5.18, 22.77], [4.36, 1.71, 24.42], [2.16, 4.0, 24.4], [2.86, 18.26, 24.29], [1.39, 18.27, 24.39], [0.08, 5.8, 25.94], [0.08, 3.58, 25.61], [0.76, 3.36, 26.89], [2.96, 3.12, 27.21], [2.2, 10.57, 6.6], [3.64, 12.18, 6.82], [0.75, 12.17, 6.8], [4.4, 8.11, 6.85], [4.4, 10.98, 8.53], [2.2, 6.93, 8.45], [2.96, 9.17, 8.37], [1.44, 9.17, 8.37], [4.4, 8.24, 10.04], [3.63, 6.11, 10.26], [0.77, 6.12, 10.25], [2.2, 10.28, 10.4], [2.2, 7.22, 11.82], [3.63, 9.16, 11.99], [0.77, 9.16, 11.99], [0.0, 11.29, 12.17], [0.0, 7.94, 13.75], [2.2, 9.98, 13.75], [2.96, 12.21, 13.75], [1.44, 12.21, 13.75], [0.0, 11.29, 15.34], [3.63, 9.16, 15.52], [0.77, 9.16, 15.52], [2.2, 7.22, 15.69], [2.2, 10.28, 17.11], [3.63, 12.21, 17.28], [0.77, 12.21, 17.28], [0.0, 8.24, 17.45], [0.0, 10.99, 19.04], [2.2, 6.92, 19.04], [2.96, 9.16, 19.04], [1.44, 9.16, 19.04], [0.0, 8.24, 20.63], [3.63, 6.11, 20.8], [0.77, 6.11, 20.8], [2.2, 10.28, 20.98], [2.23, 7.28, 22.35], [3.66, 9.21, 22.53], [0.79, 9.22, 22.55], [0.01, 11.33, 22.77], [0.07, 7.99, 24.27], [2.24, 10.02, 24.39], [2.99, 6.21, 24.25], [1.51, 6.22, 24.24], [4.4, 11.43, 25.94], [3.78, 9.26, 25.92], [0.83, 9.37, 26.23], [2.77, 7.73, 27.31], [2.2, 16.67, 6.6], [3.64, 18.28, 6.82], [0.75, 18.28, 6.8], [4.4, 14.22, 6.85], [4.4, 17.09, 8.53], [2.2, 13.03, 8.45], [2.96, 15.28, 8.37], [1.44, 15.27, 8.37], [4.4, 14.34, 10.04], [3.63, 12.22, 10.26], [0.77, 12.22, 10.25], [2.2, 16.38, 10.4], [2.2, 13.33, 11.82], [3.63, 15.26, 11.99], [0.77, 15.26, 11.99], [0.0, 17.4, 12.17], [0.0, 14.04, 13.75], [2.2, 16.08, 13.75], [2.96, 18.32, 13.75], [1.44, 18.32, 13.75], [0.0, 17.4, 15.34], [3.63, 15.26, 15.52], [0.77, 15.26, 15.52], [2.2, 13.33, 15.69], [2.2, 16.38, 17.11], [3.63, 18.32, 17.28], [0.77, 18.32, 17.28], [0.0, 14.35, 17.45], [0.0, 17.1, 19.04], [2.2, 13.03, 19.04], [2.96, 15.26, 19.04], [1.44, 15.26, 19.04], [0.0, 14.35, 20.63], [3.63, 12.21, 20.8], [0.77, 12.21, 20.8], [2.2, 16.38, 20.98], [2.2, 13.34, 22.41], [3.62, 15.25, 22.54], [0.75, 15.27, 22.57], [4.36, 17.39, 22.78], [4.39, 14.03, 24.3], [2.09, 16.08, 24.43], [2.96, 12.25, 24.4], [1.45, 12.27, 24.36], [4.04, 17.44, 26.28], [3.54, 15.26, 25.92], [0.58, 15.15, 26.25], [2.32, 13.38, 26.48], [3.34, 16.76, 49.19], [1.14, 14.47, 49.36], [1.15, 14.48, 47.07], [3.35, 14.45, 47.01], [1.14, 16.76, 47.04], [3.35, 16.76, 44.7], [1.15, 14.47, 44.74], [1.15, 14.47, 42.41], [3.35, 14.47, 42.41], [1.15, 16.76, 42.41], [3.35, 16.76, 40.08], [1.15, 14.47, 40.08], [1.15, 14.47, 37.75], [3.35, 14.47, 37.75], [1.15, 16.76, 37.75], [3.35, 16.76, 35.42], [1.15, 14.47, 35.42], [1.15, 14.47, 33.09], [3.35, 14.47, 33.09], [1.15, 16.76, 33.09], [3.16, 16.8, 30.74], [0.88, 14.62, 30.62], [0.72, 14.79, 28.39], [2.93, 14.1, 28.61], [0.7, 17.25, 28.34], [3.34, 12.18, 49.19], [1.14, 9.9, 49.36], [1.15, 9.9, 47.07], [3.35, 9.87, 47.01], [1.14, 12.18, 47.04], [3.35, 12.18, 44.7], [1.15, 9.89, 44.74], [1.15, 9.89, 42.41], [3.35, 9.89, 42.41], [1.15, 12.18, 42.41], [3.35, 12.18, 40.08], [1.15, 9.89, 40.08], [1.15, 9.89, 37.75], [3.35, 9.89, 37.75], [1.15, 12.18, 37.75], [3.35, 12.18, 35.42], [1.15, 9.89, 35.42], [1.15, 9.89, 33.09], [3.35, 9.89, 33.09], [1.15, 12.18, 33.09], [3.23, 12.15, 30.69], [0.99, 9.97, 30.64], [0.93, 9.85, 28.37], [3.12, 9.41, 28.84], [0.83, 12.22, 27.78], [3.34, 7.6, 49.19], [1.14, 5.32, 49.36], [1.15, 5.32, 47.07], [3.35, 5.29, 47.01], [1.14, 7.6, 47.04], [3.35, 7.6, 44.7], [1.15, 5.31, 44.74], [1.15, 5.31, 42.41], [3.35, 5.31, 42.41], [1.15, 7.6, 42.41], [3.35, 7.6, 40.08], [1.15, 5.31, 40.08], [1.15, 5.31, 37.75], [3.35, 5.31, 37.75], [1.15, 7.6, 37.75], [3.35, 7.6, 35.42], [1.15, 5.31, 35.42], [1.15, 5.31, 33.09], [3.35, 5.31, 33.09], [1.15, 7.6, 33.09], [3.33, 7.58, 30.94], [1.08, 5.4, 30.7], [0.77, 4.95, 28.53], [2.94, 5.42, 27.54], [0.65, 7.17, 28.03], [3.34, 3.02, 49.19], [1.14, 0.74, 49.36], [1.15, 0.74, 47.07], [3.35, 0.71, 47.01], [1.14, 3.02, 47.04], [3.35, 3.02, 44.7], [1.15, 0.73, 44.74], [1.15, 0.73, 42.41], [3.35, 0.73, 42.41], [1.15, 3.02, 42.41], [3.35, 3.02, 40.08], [1.15, 0.73, 40.08], [1.15, 0.73, 37.75], [3.35, 0.73, 37.75], [1.15, 3.02, 37.75], [3.35, 3.02, 35.42], [1.15, 0.73, 35.42], [1.15, 0.73, 33.09], [3.35, 0.73, 33.09], [1.15, 3.02, 33.09], [3.51, 2.99, 31.18], [1.02, 0.7, 30.75], [0.96, 1.07, 28.38], [3.21, 0.92, 27.44], [1.87, 2.91, 29.13]], "largest_force_eV_per_A": 0.034}, "notes_on_the_results": {"warnings": ["The slab of NaO carries a field, by which its levels are put 0.57 eV higher at the interface than in its middle. The values are less sure for that.", "The slab of CsHgF₃ carries a field, by which its levels are put 0.16 eV lower at the interface than in its middle. The values are less sure for that.", "In r²SCAN's narrower gaps the two crystals' bands overlap, so charge that passes between them may make the offsets too small.", "The joined cell has rearranged, moving an atom of Na in NaO by 2.3 Å, and another search could end elsewhere.", "The crystals have begun to react or mix, and the values include that. These atoms have lost at least half of their shortest bonds to their own crystal, and are bonded to the other: 1 Na of NaO (from O to F)."]}, "run_times": ["structure search with the learned potential PET-MAD and D3 (244 atoms): 712 s on 16 vCPUs (AMD EPYC).", "r²SCAN+rVV10 potentials and edges of a bulk crystal in our DFT code, 2 runs (5 to 12 atoms): 5 to 7 s each on 16 vCPUs (AMD EPYC).", "HSE06 band edges of a bulk crystal in our DFT code, 2 runs (5 to 12 atoms): 5 to 8 s each on 16 vCPUs (AMD EPYC).", "r²SCAN+rVV10 relaxation of a slab in our DFT code, 5 runs (100 to 244 atoms): 90 to 2,646 s each on 16 vCPUs (AMD EPYC, Intel Xeon).", "r²SCAN+rVV10 single point of a slab in our DFT code, 2 runs (244 atoms): 356 to 934 s each on 60 vCPUs (AMD EPYC, Intel Xeon).", "r²SCAN+rVV10 single point of a slab in our DFT code, 3 runs (100 to 144 atoms): 82 to 177 s each on 16 vCPUs (AMD EPYC, Intel Xeon)."]}